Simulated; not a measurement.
{"material": "amorphous Al₄₈Si₄₇Sr₅ oxynitride with 23% N", "family": "silicate, aluminate and oxynitride glasses", "design": {"Al": 48, "Mg": 0, "Sr": 5, "La": 0, "Y": 0, "Sc": 0, "Ta": 0, "Ti": 0, "nitrogen": 23}, "nominal_atomic_percent": {"Al": 18.95, "Si": 18.55, "Sr": 1.97, "O": 46.61, "N": 13.92}, "method": "One small cell of this glass, which a learned potential quenched from the melt. r²SCAN in the DFT code relaxed the atoms without spin, in a cell whose volume the potential had set, and HSE06 was run on the result. A gap lies between a cell's highest filled and lowest empty levels at Γ, so tail and defect states count. The formation energy is from the elements' crystals and O₂ and N₂ molecules, with no correction. The quench is many orders of magnitude faster than any real melt's, and the glass has no hydrogen or pores, so a deposited film may be denser or lighter. This composition may crystallise, unmix or lose nitrogen when it is really melted.", "check_against_measurements": "None of these values has been checked against measurements.", "atoms_in_the_cell": {"Al": 15, "N": 11, "O": 37, "Si": 15, "Sr": 1}, "shows_crystalline_order": false, "formation_energy_ev_per_atom": -2.539, "r2scan_gap_ev": 3.697, "hse06_gap_ev": 4.608, "relaxation": {"converged": true, "steps": 6, "energy_change_ev": -0.089, "largest_force_left_ev_per_angstrom": 0.051}, "structure_from_the_learned_potential": {"cubic_cell_side_angstrom": 9.954, "positions_angstrom": {"Al": [[6.081, 9.242, 8.408], [5.305, 2.502, 8.055], [0.874, 7.954, 1.938], [9.131, 7.729, 8.717], [3.108, 4.376, 7.135], [8.745, 4.447, 4.095], [0.92, 6.025, 4.513], [8.159, 3.145, 7.075], [2.882, 5.889, 2.231], [9.915, 5.102, 0.99], [9.424, 1.121, 5.399], [1.231, 0.815, 3.096], [9.028, 8.584, 3.608], [6.913, 2.721, 4.672], [8.012, 6.75, 1.509]], "N": [[5.967, 9.597, 3.741], [8.655, 2.905, 5.327], [4.376, 5.325, 6.165], [3.513, 4.277, 1.694], [8.955, 8.426, 1.699], [7.688, 7.668, 4.395], [3.313, 3.031, 4.246], [6.469, 3.701, 7.281], [5.601, 1.718, 5.372], [5.403, 9.108, 6.626], [6.342, 7.282, 1.903]], "O": [[1.063, 1.889, 4.624], [7.796, 8.92, 9.21], [9.14, 1.022, 0.601], [5.029, 7.082, 4.217], [0.61, 8.71, 8.941], [6.705, 4.514, 4.654], [2.119, 1.966, 2.102], [0.501, 7.52, 3.688], [3.741, 2.661, 6.964], [3.087, 7.784, 5.92], [8.942, 6.325, 9.912], [6.9, 6.243, 6.567], [9.624, 0.233, 3.812], [0.413, 0.403, 6.724], [1.291, 1.294, 9.1], [1.255, 6.235, 1.517], [3.67, 7.282, 1.554], [4.66, 1.65, 2.217], [1.784, 9.394, 2.136], [0.706, 4.362, 3.748], [9.245, 5.745, 5.261], [4.649, 3.037, 9.576], [9.051, 2.54, 8.353], [5.133, 5.68, 0.042], [1.687, 4.314, 6.053], [7.806, 0.337, 5.8], [8.68, 5.275, 2.362], [7.093, 2.15, 3.046], [8.992, 7.567, 7.015], [5.107, 8.325, 9.562], [5.752, 0.949, 8.606], [3.298, 0.459, 5.425], [6.743, 0.231, 1.277], [2.806, 9.586, 7.823], [2.919, 4.782, 8.814], [2.676, 6.072, 4.054], [0.253, 3.496, 0.494]], "Si": [[9.917, 2.149, 9.636], [6.239, 0.117, 5.441], [6.036, 4.926, 6.19], [6.122, 0.947, 2.608], [3.694, 9.198, 6.477], [5.077, 7.157, 0.75], [3.966, 1.962, 5.447], [4.024, 4.45, 0.036], [8.19, 9.667, 0.738], [3.456, 2.787, 2.523], [1.667, 3.38, 4.696], [8.162, 6.9, 5.834], [6.223, 7.898, 3.512], [1.187, 9.948, 8.042], [3.855, 6.563, 5.154]], "Sr": [[3.468, 0.341, 0.354]]}}, "structure_relaxed_by_dft": {"cubic_cell_side_angstrom": 9.954, "positions_angstrom": {"Al": [[6.071, 9.231, 8.392], [5.33, 2.495, 8.081], [0.863, 7.972, 1.933], [9.123, 7.733, 8.723], [3.121, 4.362, 7.142], [8.723, 4.465, 4.123], [0.912, 6.05, 4.496], [8.14, 3.133, 7.073], [2.882, 5.885, 2.229], [9.903, 5.094, 0.997], [9.418, 1.116, 5.403], [1.23, 0.816, 3.095], [9.005, 8.606, 3.61], [6.9, 2.73, 4.664], [8.013, 6.754, 1.525]], "N": [[6.012, 9.591, 3.725], [8.636, 2.901, 5.328], [4.376, 5.328, 6.162], [3.518, 4.28, 1.686], [8.951, 8.427, 1.713], [7.686, 7.648, 4.385], [3.319, 3.039, 4.263], [6.46, 3.699, 7.274], [5.609, 1.699, 5.345], [5.394, 9.093, 6.612], [6.336, 7.28, 1.881]], "O": [[1.067, 1.899, 4.637], [7.786, 8.903, 9.225], [9.139, 1.01, 0.588], [5.022, 7.083, 4.201], [0.608, 8.7, 8.949], [6.727, 4.53, 4.656], [2.139, 1.969, 2.121], [0.506, 7.561, 3.709], [3.765, 2.657, 6.971], [3.065, 7.776, 5.912], [8.928, 6.32, 9.922], [6.897, 6.252, 6.586], [9.616, 0.25, 3.802], [0.41, 0.374, 6.726], [1.292, 1.299, 9.085], [1.244, 6.243, 1.528], [3.672, 7.264, 1.537], [4.672, 1.66, 2.247], [1.769, 9.415, 2.099], [0.705, 4.371, 3.763], [9.26, 5.761, 5.287], [4.651, 3.008, 9.599], [9.029, 2.517, 8.346], [5.134, 5.672, 0.009], [1.692, 4.315, 6.069], [7.807, 0.318, 5.807], [8.68, 5.277, 2.375], [7.12, 2.157, 3.044], [8.979, 7.604, 7.013], [5.094, 8.317, 9.548], [5.758, 0.934, 8.604], [3.291, 0.459, 5.43], [6.74, 0.251, 1.271], [2.804, 9.566, 7.827], [2.932, 4.77, 8.819], [2.674, 6.071, 4.052], [0.251, 3.491, 0.489]], "Si": [[9.912, 2.136, 9.626], [6.248, 0.103, 5.436], [6.038, 4.934, 6.192], [6.141, 0.962, 2.613], [3.684, 9.192, 6.471], [5.073, 7.143, 0.727], [3.98, 1.958, 5.45], [4.04, 4.434, 0.031], [8.177, 9.667, 0.738], [3.472, 2.8, 2.542], [1.672, 3.393, 4.711], [8.153, 6.911, 5.836], [6.224, 7.891, 3.489], [1.185, 9.936, 8.044], [3.863, 6.566, 5.149]], "Sr": [[3.503, 0.39, 0.333]]}}, "run_times": ["a learned potential's quench at 7 K/ps in LAMMPS, 4 melts to a run, 4 runs (398 to 403 atoms): 3,564 to 4,598 s each on 4 vCPUs (AMD EPYC, Intel Xeon).", "a learned potential's quench of 6 small cells in LAMMPS (81 atoms): 283 s on 4 vCPUs (AMD EPYC).", "r²SCAN relaxation, 6 runs (78 to 81 atoms): 17 to 56 s each on 16 vCPUs (AMD EPYC, Intel Xeon).", "r²SCAN single point, 6 runs (78 to 81 atoms): 6 to 8 s each on 16 vCPUs (AMD EPYC).", "HSE06 single point, 6 runs (78 to 81 atoms): 11 to 19 s each on 16 vCPUs (AMD EPYC)."]}